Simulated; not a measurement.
{"series": "Adsorption of H2S on monoclinic HfO₂(001), beyond DFT", "what_changes": "how the surface is ended", "about": "These values are gathered from the members' own records, and the series may have further members that aren't given here. A pair of members is compared in the methods that have both. The methods disagree on it if two put it in opposite orders, each by more than any stated margin, and it's otherwise too close to tell if one is within that margin. Signs are counted likewise. A percentage is null where the mean size is within the margin. Agreement between methods doesn't show that they're right.", "quantities": [{"quantity": "adsorption energy, in eV", "methods_and_checks": ["Plane-wave PAW DFT, with one adsorbate in a periodic slab's cell. A learned potential proposed the poses, r²SCAN+rVV10 relaxed the best, and the other functionals took its lowest structure, which they relaxed again on metals and left as it was elsewhere, so another form may be lower in them. Each value is for the lowest structure found in which the adsorbate stays whole, counted from the clean slab and the free adsorbate, and is negative for binding. A member that reacted in every start, or in effect in its lowest structure, is missing. Reactions weren't searched for and no barrier was calculated, so a member with no remark on a lower product may be only metastable too. Members can also differ in their cell, as each one's coverage shows, and unlike surfaces in their slab's thickness and in how fully they're ended. The methods beyond DFT are single points on r²SCAN+rVV10's structures. The RPA takes the whole slab and PBEsol's orbitals, and rSE adds renormalised single excitations. A CCSD(T)-corrected value is RPA+rSE's on the slab, or failing that r²SCAN+rVV10's, plus CCSD(T)'s difference from it on a capped cluster."], "members": [{"member": "bare monoclinic HfO₂(001)", "note": "0.9 per nm²; S bonded to the surface's Hf at 2.75 Å, hydrogen-bonded; counted from a metastable form of the clean slab; the search also met a lower product of a reaction, at -2.41 eV in r²SCAN+rVV10; in r²SCAN+rVV10 its class is unchecked against measurements; in RPA+rSE its class is unchecked against measurements", "RPA+rSE": -1.07, "RPA": -0.89, "r²SCAN+rVV10": -1.07, "rev-vdW-DF2": -0.92, "RPBE-D3": -0.79, "HSE06-D3": -1.1, "ωB97M-V": -1.0}, {"member": "fluorinated monoclinic HfO₂(001), with 7.6 bridging F per nm²", "note": "0.9 per nm²; S bonded to the surface's Hf at 2.79 Å, hydrogen-bonded; counted from a metastable form of the clean slab; in r²SCAN+rVV10 its class is unchecked against measurements; in RPA+rSE its class is unchecked against measurements", "RPA+rSE": -0.93, "RPA": -0.8, "r²SCAN+rVV10": -0.93, "rev-vdW-DF2": -0.82, "RPBE-D3": -0.74, "HSE06-D3": -0.95, "ωB97M-V": -0.9}, {"member": "aminated monoclinic HfO₂(001), with 3.8 bridging NH₂ and 3.8 bridging OH per nm²", "note": "0.9 per nm²; S bonded to the surface's Hf at 3.07 Å, hydrogen-bonded; counted from a metastable form of the clean slab; in r²SCAN+rVV10 its class is unchecked against measurements; in RPA+rSE its class is unchecked against measurements", "RPA+rSE": -0.5, "RPA": -0.35, "r²SCAN+rVV10": -0.53, "rev-vdW-DF2": -0.42, "RPBE-D3": -0.39, "HSE06-D3": -0.57, "ωB97M-V": -0.5}, {"member": "hydroxylated monoclinic HfO₂(001), with 7.6 bridging OH per nm²", "note": "0.9 per nm²; S bonded to the surface's Hf at 2.87 Å, hydrogen-bonded; in r²SCAN+rVV10 its class is unchecked against measurements; in RPA+rSE its class is unchecked against measurements", "RPA+rSE": -0.67, "RPA": -0.5, "r²SCAN+rVV10": -0.67, "rev-vdW-DF2": -0.55, "RPBE-D3": -0.5, "HSE06-D3": -0.69, "ωB97M-V": -0.62}], "agreement": {"margin": 0.05, "all methods": {"on_each_member's_sign": {"agree": 4, "disagree": 0}, "on_each_pair's_order": {"agree": 5, "disagree": 0, "too_close_to_tell": 1}}, "RPA against RPA+rSE": {"on_each_member's_sign": {"agree": 4, "disagree": 0}, "on_each_pair's_order": {"agree": 6, "disagree": 0}, "mean_difference": 0.158, "mean_absolute_difference_as_percent_of_the_mean_size": 19.9, "mean_absolute_difference_in_changes_between_members_as_percent_of_their_mean_size": 8.6}, "r²SCAN+rVV10 against RPA+rSE": {"on_each_member's_sign": {"agree": 4, "disagree": 0}, "on_each_pair's_order": {"agree": 6, "disagree": 0}, "mean_difference": -0.0075, "mean_absolute_difference_as_percent_of_the_mean_size": 0.9, "mean_absolute_difference_in_changes_between_members_as_percent_of_their_mean_size": 4.6}, "rev-vdW-DF2 against RPA+rSE": {"on_each_member's_sign": {"agree": 4, "disagree": 0}, "on_each_pair's_order": {"agree": 6, "disagree": 0}, "mean_difference": 0.115, "mean_absolute_difference_as_percent_of_the_mean_size": 14.5, "mean_absolute_difference_in_changes_between_members_as_percent_of_their_mean_size": 11.2}, "RPBE-D3 against RPA+rSE": {"on_each_member's_sign": {"agree": 4, "disagree": 0}, "on_each_pair's_order": {"agree": 5, "disagree": 0, "too_close_to_tell": 1}, "mean_difference": 0.188, "mean_absolute_difference_as_percent_of_the_mean_size": 23.7, "mean_absolute_difference_in_changes_between_members_as_percent_of_their_mean_size": 26.9}, "HSE06-D3 against RPA+rSE": {"on_each_member's_sign": {"agree": 4, "disagree": 0}, "on_each_pair's_order": {"agree": 6, "disagree": 0}, "mean_difference": -0.035, "mean_absolute_difference_as_percent_of_the_mean_size": 4.4, "mean_absolute_difference_in_changes_between_members_as_percent_of_their_mean_size": 8.1}, "ωB97M-V against RPA+rSE": {"on_each_member's_sign": {"agree": 4, "disagree": 0}, "on_each_pair's_order": {"agree": 6, "disagree": 0}, "mean_difference": 0.0375, "mean_absolute_difference_as_percent_of_the_mean_size": 4.7, "mean_absolute_difference_in_changes_between_members_as_percent_of_their_mean_size": 11.7}}}]}